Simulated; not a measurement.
{"reaction": "RuF5 + AlCl3 → RuClF4 + AlCl2F", "what": "Exchange of ligands in the gas: F on Ru changes places with Cl on the Al of AlCl3.", "about": "One reaction of two uncharged molecules in the gas. The first is a precursor for atomic layer or chemical vapour deposition, a fragment of one or the product of its earlier exchanges, and the other a co-reactant, etchant, by-product or radical that it may meet. Such reactions run where doses overlap, and are only analogues of those on a surface. The reaction was listed by rule, so the same pair may react faster in another way, and its molecules may never have been made. Each is taken as a monomer, though some, such as BH3 and many of Al's, dimerise. Formulas show which atoms are joined, and no multiple bonds.", "method": {"program": "PySCF 2.15.1, in Gaussian basis sets with density fitting. Elements beyond Kr have scalar-relativistic core potentials, and lighter ones no relativity.", "search": "The learned potential OrbMol-v2 searched each molecule's shapes, conformers and spins. It sought the path from random guesses with the bonds half made, and by drawing the free molecules together, and followed each saddle down on both sides. Isomers of one complex are taken to interconvert freely.", "structures": "The lowest few forms of each molecule and the lowest path's saddles were relaxed in ωB97X-D3(BJ), in def2-TZVP with def2-SVP on C and H. So were that path's intermediates, and the reactants' complex and the deepest one where the potential binds them by over 34 kJ/mol, in one whole spin. That functional also gave the harmonic vibrations (by finite differences), the dipoles, the Mayer bond orders and the Hirshfeld charges, whose free atoms are spherical, spin-restricted Hartree–Fock ones.", "energies": "Single points on those structures in def2-TZVPD, with no counterpoise correction. ωB97M-V is the main method, and each molecule has the spin that is lowest in it. Open shells are unrestricted, and so is a singlet saddle, pair's complex or molecule with a partly filled d shell, where ωB97X-D3(BJ) finds that lower. Those states were tested for stability only in that functional, from which the others start. The d⁰ molecules of Cr, Ru and Os were tested too, unless a doubt says otherwise, but are taken as open shells only where all four functionals prefer that by 8 kJ/mol or more, since exact exchange favours it. Other singlet molecules are restricted and untested. r²SCAN has no exact exchange, and usually puts barriers too low. Spin–orbit coupling is left out, but for the levels of free O, OH and halogen atoms, which are from separate first-order PBE0 runs in our DFT code.", "CCSD(T)": "On restricted Hartree–Fock orbitals with a frozen core, in def2-TZVPP, plus MP2's change on going to def2-QZVPP. It isn't extrapolated to a complete basis. Transition metals' outer s and p shells, and the d shells of Ga to Br and In to I, are correlated in these valence bases with no counterpoise correction, which overbinds their saddles and complexes (by up to 26 kJ/mol, or 39%, in a few tests in MP2).", "thermal_terms": "Ideal gases at 1 bar, of rigid rotors with unscaled harmonic vibrations, each in one conformer. The entropy of modes under about 100 cm⁻¹ is damped by Grimme's formula. All the methods share these terms.", "rates": "Transition-state theory from the free reactants over each saddle, with Eckart's tunnelling. That is in series with their meeting, as hard spheres 5 Å across, and with the products' parting, by detailed balance with such a meeting (or for a single product, with its falling apart at kT/h). They're forward rates, in the limit of high pressure, with any complex in a steady state. An error of 10 kJ/mol changes one eightfold at 300 °C. The shared entropies' error can be tenfold too, and isn't in the spread."}, "known_errors": ["Against measurements on small molecules, ωB97M-V missed three of our five marks. Its reaction enthalpies are off by 7 kJ/mol on average (8%) in 27 cases with no transition metal, which passed, and by 20 (24%) in 14 with one, which missed. Its 16 rates of abstraction are off threefold on average, which passed. Its 12 other rates are off twentyfold, and their changes between like cases by 106%, which missed. The worst are its only two of transition metals: Ti(NMe2)4 with NH3 is ten million times too slow, for no known reason, and Fe(CO)4 with H2, which changes spin, 20,000 times too fast. Its 20 activation energies are off by 7 kJ/mol (42%), which missed. In that order CCSD(T), which lacks that Ti case, is off by 6%, 16%, elevenfold, eightfold and 21%. Four more cases have no calculated rate. Nearly all the rates are of silanes and germanes, and none is of Mo, W, Ru, Rh or Ir, nor of an exchange between centres, a silylation, an addition to an oxo or a transfer of O.", "In 47 random cases with a rate, most of them small, a separate search from other random starts gave one over ten times higher in 1 (2%), by 300,000 times, and over ten times lower in 2.", "DFT refines only the potential's lowest saddle for a stage, unless that fails. "], "molecules": {"RuF5": {"spin": "quartet", "reacting_bonds": ["Ru–F 1.83 Å, order 0.89"], "charges_e": ["Ru +1.02"], "dipole_D": 0.68, "symmetry_number": 4}, "AlCl3": {"spin": "singlet", "reacting_bonds": ["Al–Cl 2.07 Å, order 1.27"], "charges_e": ["Al +0.54"], "dipole_D": 0.0, "symmetry_number": 6}, "RuClF4": {"spin": "quartet", "reacting_bonds": ["Ru–Cl 2.14 Å, order 1.23"], "charges_e": ["Ru +0.91"], "dipole_D": 0.94, "symmetry_number": 4}, "AlCl2F": {"spin": "singlet", "reacting_bonds": ["Al–F 1.64 Å, order 1.15"], "charges_e": ["Al +0.64"], "dipole_D": 0.42, "symmetry_number": 2}}, "reaction_enthalpy_at_298_K_kJ_mol": {"ωB97M-V": -83.4, "PW6B95-D3(BJ)": -90.2, "PBE0-D3(BJ)": -84.4, "r²SCAN-D4": -81.7, "CCSD(T)": -97.4, "range": "15.7 kJ/mol, 18% of their mean size", "signs": "agree"}, "of_which_zero_point_kJ_mol": 0.1, "reaction_entropy_at_298_K_J_mol_K": 6.1, "ωB97M-V_reaction_free_energy_at_1_bar_kJ_mol": {"100 °C": -85.7, "200 °C": -86.4, "300 °C": -87.1, "400 °C": -87.9}, "paths": [{"whole_spin": "quartet", "tries": 192, "path": "The lowest that one search found. A lower one may exist.", "another_search": "Those tries were in two searches, and the other's path is 0.0 powers of ten slower at 300 °C in ωB97M-V.", "stages": [{"no_barrier": "On the potential the free reactants can fall together into the products' complex with no barrier. ωB97X-D3(BJ) single points at 25 places on that approach, from -23 to -237 kJ/mol over those molecules in their lowest spins, show none over 4 kJ/mol, though one between two of them wouldn't show, and that functional and basis tend to bind more than ωB97M-V does."}], "lowest_complexes_found": [{"what": "the products' complex", "enthalpy_over_the_free_reactants_at_298_K_kJ_mol": {"ωB97M-V": -261.6, "PW6B95-D3(BJ)": -270.0, "PBE0-D3(BJ)": -259.8, "r²SCAN-D4": -267.5, "range": "10.2 kJ/mol, 4% of their mean size", "signs": "agree"}, "entropy_at_298_K_J_mol_K": -166.9, "parting": ["Ru–F 4.16 Å, order 0.00", "Al–Cl 4.68 Å, order 0.00"], "forming": ["Ru–Cl 2.17 Å, order 1.22", "Al–F 1.64 Å, order 1.16"], "other_bonds_between_the_two": ["Ru–Cl 2.42 Å, order 0.65", "F–Al 1.78 Å, order 0.64"], "charge_on_the_first_reactants_atoms_e": -0.24, "spin_on_them": 2.69}, {"what": "an intermediate with both the old and the new bonds, off the path that was found", "enthalpy_over_the_free_reactants_at_298_K_kJ_mol": {"ωB97M-V": -200.0, "PW6B95-D3(BJ)": -198.8, "PBE0-D3(BJ)": -194.9, "r²SCAN-D4": -204.7, "range": "9.8 kJ/mol, 5% of their mean size", "signs": "agree"}, "entropy_at_298_K_J_mol_K": -173.4, "parting": ["Ru–F 2.03 Å, order 0.38", "Al–Cl 2.28 Å, order 0.62"], "forming": ["Ru–Cl 2.37 Å, order 0.74", "Al–F 1.78 Å, order 0.64"], "charge_on_the_first_reactants_atoms_e": -0.02, "spin_on_them": 2.96}, {"what": "the reactants' complex", "enthalpy_over_the_free_reactants_at_298_K_kJ_mol": {"ωB97M-V": -113.0, "PW6B95-D3(BJ)": -110.0, "PBE0-D3(BJ)": -98.3, "r²SCAN-D4": -80.2, "range": "32.8 kJ/mol, 33% of their mean size", "signs": "agree"}, "entropy_at_298_K_J_mol_K": -149.1, "parting": ["Ru–F 2.19 Å, order 0.32", "Al–Cl 2.21 Å, order 0.81"], "forming": ["Ru–Cl 4.33 Å, order 0.00", "Al–F 1.76 Å, order 0.69"], "other_bonds_between_the_two": ["F–Al 1.88 Å, order 0.51"], "charge_on_the_first_reactants_atoms_e": -0.12, "spin_on_them": 3.98}]}], "rates": {"no_saddle": "The methods enter only by the reaction's free energy, so their agreement says nothing of the rate's error.", "°C": [100, 200, 300, 400], "log10_rate_constant_cm3_per_molecule_and_s": {"hard spheres": [-9.6, -9.6, -9.5, -9.5]}, "ωB97M-V_log10_chance_per_collision": [0.0, 0.0, 0.0, 0.0], "ωB97M-V_limited_at_300_°C_by": "the reactants' meeting, so this is only a ceiling, and the need to line up can make the real rate far lower"}, "doubts": ["Some of these results are doubtful; see the notes after them."], "notes_on_the_results": {"doubts": ["A complex mixes spins (⟨S²⟩ is 4.77 in ωB97M-V, for 3.75), so one determinant describes it poorly, and nothing was projected out.", "At 100 °C and 1 bar a complex's free energy in ωB97M-V is 113 kJ/mol under both the free reactants' and the products'. So once collisions have cooled it the pair can be held there, and the products may come far more slowly than this rate, which counts only free reactants."]}, "run_times": ["search over shapes, conformers and spins, with the learned potential OrbMol-v2, 4 runs (4 to 6 atoms): 13 to 32 s each on 4 vCPUs (AMD EPYC).", "ωB97X-D3(BJ) relaxations and vibrations, and single points in four functionals, in PySCF, 2 runs (6 atoms): 4,537 to 6,607 s each on 16 vCPUs (AMD EPYC).", "ωB97X-D3(BJ) relaxations and vibrations, and single points in four functionals, in PySCF, 2 runs (4 atoms): 68 to 91 s each on 4 vCPUs (AMD EPYC).", "search for a reaction's path, with the learned potential OrbMol-v2, 2 runs (10 atoms): 178 to 366 s each on 16 vCPUs (AMD EPYC).", "ωB97X-D3(BJ) single points along a path, in PySCF, 2 runs (10 atoms): 1,633 to 2,138 s each on 16 vCPUs (AMD EPYC).", "ωB97X-D3(BJ) saddle search and vibrations, and single points in four functionals, in PySCF (10 atoms): 4,403 s on 16 vCPUs (AMD EPYC).", "ωB97X-D3(BJ) relaxation of a complex, its vibrations, and single points in four functionals, in PySCF, 5 runs (10 atoms): 1,636 to 4,920 s each on 16 vCPUs (AMD EPYC, Intel Xeon).", "ωB97X-V relaxation of a complex, its vibrations, and single points in four functionals, in PySCF (10 atoms): 2,598 s on 32 vCPUs (AMD EPYC).", "CCSD(T) in a triple-zeta basis, and MP2 in that and a quadruple-zeta one, in PySCF, 2 runs (6 atoms): 1,750 to 3,148 s each on 16 vCPUs (AMD EPYC).", "CCSD(T) in a triple-zeta basis, and MP2 in that and a quadruple-zeta one, in PySCF, 2 runs (4 atoms): 62 to 81 s each on 4 vCPUs (AMD EPYC)."]}